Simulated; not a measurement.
{"material": "P2₁/m MoTe₂(001) on I4₁/amd ZrSiO₄(100)", "family": "metals on semiconductors and insulators", "design": {"substrate": "ZrSiO4", "film": "MoTe2 P2_1/m", "fit": 1}, "method": "One abrupt interface between two stoichiometric slabs in vacuum, at 0 K, with the film strained to the substrate. Indices are on the axes of each space group's standard setting. Each crystal was relaxed beforehand in r²SCAN+rVV10 in VASP. The learned potential PET-MAD ranked its faces and endings, and with D3 chose the arrangement, and but for magnetic metals and some other magnets set the film's thinning and inner displacements and each slab's far face, which DFT holds as they are. r²SCAN+rVV10 in our DFT code (PAW, 480 eV, dipole correction) relaxed up to 6 Å on each side of the interface, and the same atoms of each slab alone, for up to three pairs of endings. The values are those of the pair with the highest work of separation less the cost of its two cuts, which is the potential's less what the bare slabs gain in DFT. Band edges are those of the unstrained bulk crystals in HSE06, plus any spin–orbit shift from r²SCAN in VASP, lined up by the atoms' potentials in each slab's middle, and followed to the interface along any field there.", "check_against_measurements": {"summary": "The barriers were compared with published measurements on 249 pairs, whatever face was measured and with a pair's two barriers related by its measured gap, and were 0.45 eV off for electrons and 0.53 for holes (root mean square), with the largest misses on wide gaps. Their differences between two substrates under one metal beat predicting none, though for electrons only narrowly without the gaps of over 5 eV, but those between two metals on one substrate didn't: they were 0.44 eV off against 0.38, though 70% of those measured at 0.2 eV or more had the right sign. The works were compared with those of 62 pairs, mostly from liquid drops on ceramics or glass and then raised by 28% (the median by which the solid metals' calculated surface energies exceed their liquids' measured surface tensions), and were 0.76 J/m² too high on average, most of all on nitrides, SiC and diamond, and their differences were worse than predicting none (1.04 against 0.54 J/m²). The dipole is unchecked. Where two metals' barriers were calculated to differ by 0.65 eV or more, the measured difference was typically a third of that, so a ranking of metals is the calculation's, and may not hold in real contacts. The 25 electron barriers that were calculated at 0.6 eV or less, with 1.5 eV or more for holes, were 0.5 eV too low on average. About a fifth of the library was added after this comparison: most of its magnets, ordered alloys and semimetals, every crystal of over 24 atoms, and those with Pr, Nd or a noble gas. Eleven electron barriers with those metals, seven of them Cr's, were then 0.77 eV off, or 0.43 without Cr on BN, which was 2.2 eV too low. Three more were stopped unfinished.", "properties": {"electron barrier": {"bar": "missed, with an error in a change of substrate of 0.63 eV, against a bar of 0.40 and 1.31 for predicting no change", "least_change_taken_as_resolved": "0.65 eV"}, "hole barrier": {"bar": "missed, with an error in a change of substrate of 0.80 eV, against a bar of 0.40 and 1.71 for predicting no change", "least_change_taken_as_resolved": "0.8 eV"}}, "failed": {"a barrier's change between two metals on one substrate": "an error of 0.44 eV, against a bar of 0.40 and 0.38 for predicting no change", "work of separation": "an error in a change of 1.04 J/m², against a bar of 0.45 and 0.54 for predicting no change"}}, "known_limit": "Against measurements of liquid metals on crystals with a gap, this method's works of separation did worse than predicting no change. They are those of ideal, clean faces, and can be many times the measured ones, above all on diamond, SiC and nitrides.", "warnings": ["Nothing tests how far the two crystals would react in time, or whether this interface could be grown. Other faces, endings or oxygen contents can give very different values."], "caution": "Some of these results are doubtful; see the notes after them.", "substrate": {"formula": "ZrSiO4", "space_group": "I4_1/amd", "lattice_lengths_A": [6.605, 6.605, 5.99], "face": "(100)", "cells_in_the_ending": 1, "outer_planes_before_relaxing": "O₂, Zr₂Si₂O₄ at 1.2 Å, O₂ at 2.4 Å", "on_the_relaxed_bare_face": "each element's outermost atom lies at a depth of 0.0 Å for O, 1.1 Å for Si and 1.2 Å for Zr", "hse06_gap_eV": 6.49, "r2scan_rvv10_gap_without_spin_orbit_coupling_eV": 5.27, "spin_orbit_coupling_included": true, "bare_ionisation_energy_eV": 9.0, "bare_electron_affinity_eV": 2.51}, "film": {"formula": "MoTe2", "space_group": "P2_1/m", "lattice_lengths_A": [6.331, 3.497, 14.167], "face": "(001)", "cells_in_the_ending": 1, "outer_planes_before_relaxing": "Te, Te at 0.6 Å, Mo₂ at 2.1 Å", "on_the_relaxed_bare_face": "each element's outermost atom lies at a depth of 0.0 Å for Te and 1.9 Å for Mo", "note": "The lattice lengths are the unstrained crystal's, and the bare levels the strained film's.", "bare_work_function_eV": 4.71}, "fit": "5 cells of MoTe₂(001) on 3 of ZrSiO₄(100), with [100] along [010], in 118.7 Å² and 276 atoms; the film is strained by +4.3% and +2.8% in the plane and −4.5% along its normal", "values": {"electron_barrier_eV": 2.2, "hole_barrier_eV": 4.29, "work_of_separation_J_per_m2": 0.32, "shortest_distance_across_A": 3.08, "interface_dipole_eV": -0.01}, "standard_errors": {}, "definitions": {"electron_barrier_eV": "The substrate's conduction edge less the Fermi level.", "hole_barrier_eV": "The Fermi level less the substrate's valence edge.", "work_of_separation_J_per_m2": "The energy to part the interface into two relaxed slabs, with the film still strained.", "shortest_distance_across_A": "The shortest distance between an atom of the substrate and one of the film.", "interface_dipole_eV": "How far joining raises the film's levels against the substrate's, from where a common vacuum level puts them."}, "search": ["the learned potential PET-MAD, with D3's dispersion, relaxed 32 placings of 2 pairs of endings, and has a work of separation of 0.38 J/m² for this one", "ZrSiO₄ ends, before relaxing and in one cell of its face, in O₂, Zr₂Si₂O₄ at 1.2 Å, O₂ at 2.4 Å", "MoTe₂ ends, before relaxing and in one cell of its face, in Te, Te at 0.6 Å, Mo₂ at 2.1 Å"], "other_endings": ["in the same DFT with MoTe₂ ending in another arrangement of the same planes, which ranks 0.00 J/m² behind: electron barrier 2.20 eV, hole barrier 4.29 eV, dipole +0.00 eV and work of separation 0.32 J/m², with a bare work function of 4.71 eV for MoTe₂ and Te–O nearest across (its joined cell's furthest atom, of Te, moved 0.76 Å)", "another pair of endings ties with the first, in this ranking or in the potential's alone, so its values could have come first"], "bonding": "shortest distance across 3.08 Å (Te–O, the film's atom first); contacts within 1.17 times their covalent radii and 0.7 Å of both atoms' shortest: none", "structure": {"cell_A": [[0.0, 6.605, 0.0], [-17.969, 0.0, 0.0], [0.0, 0.0, 44.8]], "symbols": "O O Zr Zr Si Si O O O O O O O O Zr Zr Si Si O O O O O O O O Zr Zr Si Si O O O O O O O O Zr Zr Si Si O O O O O O O O Zr Zr Si Si O O O O O O O O Zr Zr Si Si O O O O O O O O Zr Zr Si Si O O O O O O O O Zr Zr Si Si O O O O O O O O Zr Zr Si Si O O O O O O O O Zr Zr Si Si O O O O O O O O Zr Zr Si Si O O O O O O O O Zr Zr Si Si O O O O O O O O Zr Zr Si Si O O O O O O O O Zr Zr Si Si O O O O O O O O Zr Zr Si Si O O O O O O O O Zr Zr Si Si O O O O O O O O Zr Zr Si Si O O O O O O O O Zr Zr Si Si O O O O O O Te Te Mo Mo Te Te Te Te Mo Mo Te Te Te Te Mo Mo Te Te Te Te Mo Mo Te Te Te Te Mo Mo Te Te Te Te Mo Mo Te Te Te Te Mo Mo Te Te Te Te Mo Mo Te Te Te Te Mo Mo Te Te Te Te Mo Mo Te Te", "substrate_atoms": 216, "positions_from_the_learned_potential_A": [[-7.23, 3.3, 6.52], [-6.25, 6.6, 6.52], [-10.55, 6.6, 7.74], [-8.91, 3.3, 7.74], [-12.01, 3.3, 7.58], [-7.46, 6.6, 7.58], [-10.87, 2.11, 7.57], [-8.59, 1.19, 7.57], [-10.87, 4.49, 7.57], [-8.59, 5.41, 7.56], [-6.48, 6.6, 8.93], [-7.0, 3.3, 8.93], [-10.08, 6.6, 9.78], [-9.39, 3.3, 9.78], [-7.47, 3.3, 10.99], [-12.0, 6.61, 10.99], [-8.99, 6.6, 11.0], [-10.47, 3.3, 11.0], [-7.92, 5.38, 11.0], [-11.54, 4.52, 11.0], [-7.92, 1.22, 11.0], [-11.54, 2.08, 11.0], [-9.41, 3.3, 12.21], [-10.06, 0.0, 12.21], [-7.06, 3.3, 13.08], [-6.41, 0.0, 13.08], [-10.48, 0.0, 14.3], [-8.98, 3.3, 14.3], [-11.98, 3.3, 14.3], [-7.49, 0.0, 14.3], [-10.91, 2.08, 14.3], [-8.56, 1.22, 14.3], [-10.91, 4.52, 14.3], [-8.56, 5.39, 14.3], [-6.41, 0.0, 15.52], [-7.06, 3.3, 15.52], [-10.06, 0.0, 16.38], [-9.41, 3.3, 16.38], [-7.49, 3.3, 17.6], [-11.98, 0.0, 17.6], [-8.98, 0.0, 17.6], [-10.48, 3.3, 17.6], [-7.91, 5.39, 17.6], [-11.56, 4.52, 17.6], [-7.91, 1.22, 17.6], [-11.56, 2.08, 17.6], [-9.41, 3.3, 18.82], [-10.06, 0.0, 18.82], [-7.06, 3.3, 19.69], [-6.41, 0.0, 19.69], [-10.47, 0.0, 20.89], [-9.0, 3.31, 20.89], [-11.99, 3.31, 20.9], [-7.48, 0.0, 20.9], [-10.92, 2.09, 20.91], [-8.55, 1.22, 20.91], [-10.92, 4.53, 20.9], [-8.55, 5.39, 20.9], [-6.4, 6.6, 22.13], [-7.08, 3.31, 22.13], [-10.01, 0.0, 22.98], [-9.46, 3.32, 22.97], [-7.54, 3.31, 24.15], [-11.92, 0.02, 24.15], [-9.01, 0.01, 24.3], [-10.45, 3.32, 24.29], [-7.87, 5.43, 24.32], [-11.59, 4.51, 24.33], [-7.89, 1.21, 24.32], [-11.58, 2.13, 24.28], [-9.27, 3.34, 25.38], [-10.2, 0.01, 25.39], [-1.24, 3.3, 6.52], [-0.26, 6.6, 6.52], [-4.56, 6.6, 7.74], [-2.92, 3.3, 7.74], [-6.02, 3.3, 7.58], [-1.47, 6.6, 7.58], [-4.88, 2.11, 7.57], [-2.6, 1.19, 7.57], [-4.88, 4.49, 7.57], [-2.6, 5.41, 7.56], [-0.49, 6.6, 8.93], [-1.01, 3.3, 8.93], [-4.09, 6.6, 9.78], [-3.4, 3.3, 9.78], [-1.48, 3.3, 10.99], [-6.01, 6.61, 10.99], [-3.0, 6.6, 11.0], [-4.48, 3.3, 11.0], [-1.93, 5.38, 11.0], [-5.55, 4.52, 11.0], [-1.93, 1.22, 11.0], [-5.55, 2.08, 11.0], [-3.42, 3.3, 12.21], [-4.07, 0.0, 12.21], [-1.07, 3.3, 13.08], [-0.42, 0.0, 13.08], [-4.49, 0.0, 14.3], [-2.99, 3.3, 14.3], [-5.99, 3.3, 14.3], [-1.5, 0.0, 14.3], [-4.92, 2.08, 14.3], [-2.57, 1.22, 14.3], [-4.92, 4.52, 14.3], [-2.57, 5.39, 14.3], [-0.42, 0.0, 15.52], [-1.07, 3.3, 15.52], [-4.07, 0.0, 16.38], [-3.42, 3.3, 16.38], [-1.5, 3.3, 17.6], [-5.99, 0.0, 17.6], [-2.99, 0.0, 17.6], [-4.49, 3.3, 17.6], [-1.92, 5.39, 17.6], [-5.57, 4.52, 17.6], [-1.92, 1.22, 17.6], [-5.57, 2.08, 17.6], [-3.42, 3.3, 18.82], [-4.07, 0.0, 18.82], [-1.07, 3.3, 19.69], [-0.42, 0.0, 19.69], [-4.48, 6.6, 20.88], [-3.01, 3.3, 20.89], [-5.99, 3.3, 20.9], [-1.49, 6.6, 20.9], [-4.93, 2.08, 20.91], [-2.56, 1.22, 20.91], [-4.93, 4.52, 20.9], [-2.56, 5.38, 20.9], [-0.4, 6.59, 22.12], [-1.09, 3.3, 22.12], [-4.02, 6.58, 22.96], [-3.47, 3.31, 22.97], [-1.55, 3.28, 24.14], [-5.92, 6.6, 24.15], [-3.02, 6.58, 24.28], [-4.45, 3.29, 24.3], [-1.88, 5.4, 24.33], [-5.59, 4.48, 24.34], [-1.9, 1.18, 24.25], [-5.59, 2.1, 24.31], [-3.26, 3.27, 25.38], [-4.19, 6.58, 25.37], [-13.22, 3.3, 6.52], [-12.24, 6.6, 6.52], [-16.54, 6.6, 7.74], [-14.9, 3.3, 7.74], [-0.03, 3.3, 7.58], [-13.44, 6.6, 7.58], [-16.86, 2.11, 7.57], [-14.58, 1.19, 7.57], [-16.86, 4.49, 7.57], [-14.58, 5.41, 7.56], [-12.47, 6.6, 8.93], [-12.99, 3.3, 8.93], [-16.07, 6.6, 9.78], [-15.38, 3.3, 9.78], [-13.46, 3.3, 10.99], [-0.02, 6.61, 10.99], [-14.98, 6.6, 11.0], [-16.46, 3.3, 11.0], [-13.91, 5.38, 11.0], [-17.53, 4.52, 11.0], [-13.91, 1.22, 11.0], [-17.53, 2.08, 11.0], [-15.4, 3.3, 12.21], [-16.05, 0.0, 12.21], [-13.05, 3.3, 13.08], [-12.4, 0.0, 13.08], [-16.47, 0.0, 14.3], [-14.97, 3.3, 14.3], [0.0, 3.3, 14.3], [-13.48, 0.0, 14.3], [-16.9, 2.08, 14.3], [-14.55, 1.22, 14.3], [-16.9, 4.52, 14.3], [-14.55, 5.39, 14.3], [-12.4, 0.0, 15.52], [-13.05, 3.3, 15.52], [-16.05, 0.0, 16.38], [-15.4, 3.3, 16.38], [-13.48, 3.3, 17.6], [0.0, 0.0, 17.6], [-14.97, 0.0, 17.6], [-16.47, 3.3, 17.6], [-13.9, 5.39, 17.6], [-17.54, 4.52, 17.6], [-13.9, 1.22, 17.6], [-17.54, 2.08, 17.6], [-15.4, 3.3, 18.82], [-16.05, 0.0, 18.82], [-13.05, 3.3, 19.69], [-12.4, 0.0, 19.69], [-16.45, 6.61, 20.88], [-14.99, 3.3, 20.89], [-0.0, 3.3, 20.9], [-13.47, 0.0, 20.9], [-16.91, 2.08, 20.9], [-14.54, 1.22, 20.9], [-16.91, 4.52, 20.91], [-14.54, 5.39, 20.91], [-12.39, 0.01, 22.13], [-13.07, 3.31, 22.12], [-15.99, 0.01, 22.97], [-15.45, 3.29, 22.97], [-13.53, 3.31, 24.14], [-17.91, 6.59, 24.14], [-15.01, 6.6, 24.3], [-16.44, 3.3, 24.3], [-13.86, 5.42, 24.3], [-17.58, 4.48, 24.3], [-13.89, 1.2, 24.35], [-17.56, 2.09, 24.35], [-15.24, 3.35, 25.38], [-16.2, 6.55, 25.37], [-15.77, 4.28, 38.28], [-13.98, 0.95, 37.7], [-13.98, 4.99, 36.38], [-15.78, 2.56, 36.21], [-15.78, 6.6, 34.93], [-13.98, 3.26, 34.31], [-14.0, 0.51, 31.72], [-15.78, 3.83, 31.02], [-15.76, 6.42, 29.79], [-13.9, 2.24, 29.64], [-13.98, 4.81, 28.27], [-15.77, 1.59, 27.82], [-1.4, 4.28, 38.28], [-17.57, 0.95, 37.7], [-17.57, 4.99, 36.38], [-1.4, 2.56, 36.21], [-1.41, 6.6, 34.93], [-17.57, 3.26, 34.31], [-17.56, 0.51, 31.7], [-1.4, 3.88, 31.06], [-1.3, 6.42, 29.74], [-17.66, 2.25, 29.63], [-17.56, 4.82, 28.26], [-1.41, 1.54, 27.67], [-4.99, 4.28, 38.28], [-3.2, 0.95, 37.7], [-3.19, 4.99, 36.38], [-4.99, 2.56, 36.21], [-5.0, 6.6, 34.93], [-3.19, 3.26, 34.31], [-3.21, 0.47, 31.59], [-5.02, 3.86, 30.99], [-5.13, 6.44, 29.75], [-3.14, 2.26, 29.61], [-3.21, 4.86, 28.36], [-5.02, 1.62, 27.77], [-8.59, 4.28, 38.28], [-6.79, 0.95, 37.7], [-6.79, 4.99, 36.38], [-8.59, 2.56, 36.21], [-8.59, 6.6, 34.93], [-6.79, 3.26, 34.31], [-6.79, 0.53, 31.74], [-8.61, 3.86, 31.07], [-8.48, 6.41, 29.78], [-6.89, 2.26, 29.64], [-6.82, 4.81, 28.2], [-8.61, 1.51, 27.73], [-12.18, 4.28, 38.28], [-10.38, 0.95, 37.7], [-10.38, 4.99, 36.38], [-12.18, 2.56, 36.21], [-12.19, 6.6, 34.93], [-10.38, 3.26, 34.31], [-10.39, 0.47, 31.61], [-12.19, 3.86, 31.05], [-12.29, 6.42, 29.77], [-10.38, 2.23, 29.6], [-10.39, 4.84, 28.38], [-12.18, 1.53, 27.69]], "relaxed_positions_A": [[-7.23, 3.3, 6.52], [-6.25, 6.6, 6.52], [-10.55, 6.6, 7.74], [-8.91, 3.3, 7.74], [-12.01, 3.3, 7.58], [-7.46, 6.6, 7.58], [-10.87, 2.11, 7.57], [-8.59, 1.19, 7.57], [-10.87, 4.49, 7.57], [-8.59, 5.41, 7.56], [-6.48, 6.6, 8.93], [-7.0, 3.3, 8.93], [-10.08, 6.6, 9.78], [-9.39, 3.3, 9.78], [-7.47, 3.3, 10.99], [-12.0, 6.61, 10.99], [-8.99, 6.6, 11.0], [-10.47, 3.3, 11.0], [-7.92, 5.38, 11.0], [-11.54, 4.52, 11.0], [-7.92, 1.22, 11.0], [-11.54, 2.08, 11.0], [-9.41, 3.3, 12.21], [-10.06, 0.0, 12.21], [-7.06, 3.3, 13.08], [-6.41, 0.0, 13.08], [-10.48, 0.0, 14.3], [-8.98, 3.3, 14.3], [-11.98, 3.3, 14.3], [-7.49, 0.0, 14.3], [-10.91, 2.08, 14.3], [-8.56, 1.22, 14.3], [-10.91, 4.52, 14.3], [-8.56, 5.39, 14.3], [-6.41, 0.0, 15.52], [-7.06, 3.3, 15.52], [-10.06, 0.0, 16.38], [-9.41, 3.3, 16.38], [-7.49, 3.3, 17.6], [-11.98, 0.0, 17.6], [-8.98, 0.0, 17.6], [-10.48, 3.3, 17.6], [-7.91, 5.39, 17.6], [-11.56, 4.52, 17.6], [-7.91, 1.22, 17.6], [-11.56, 2.08, 17.6], [-9.41, 3.3, 18.82], [-10.06, 0.0, 18.82], [-7.06, 3.3, 19.69], [-6.41, 0.0, 19.69], [-10.46, 0.0, 20.91], [-9.0, 3.3, 20.9], [-11.99, 3.3, 20.91], [-7.48, -0.0, 20.91], [-10.92, 2.08, 20.9], [-8.55, 1.22, 20.91], [-10.92, 4.53, 20.9], [-8.55, 5.39, 20.9], [-6.39, 6.6, 22.12], [-7.08, 3.31, 22.12], [-10.0, -0.01, 22.97], [-9.47, 3.32, 22.97], [-7.54, 3.31, 24.16], [-11.92, 0.01, 24.17], [-9.01, 0.0, 24.3], [-10.45, 3.31, 24.3], [-7.87, 5.42, 24.32], [-11.59, 4.5, 24.34], [-7.88, 1.2, 24.31], [-11.58, 2.12, 24.28], [-9.25, 3.32, 25.37], [-10.21, 0.02, 25.38], [-1.24, 3.3, 6.52], [-0.26, 6.6, 6.52], [-4.56, 6.6, 7.74], [-2.92, 3.3, 7.74], [-6.02, 3.3, 7.58], [-1.47, 6.6, 7.58], [-4.88, 2.11, 7.57], [-2.6, 1.19, 7.57], [-4.88, 4.49, 7.57], [-2.6, 5.41, 7.56], [-0.49, 6.6, 8.93], [-1.01, 3.3, 8.93], [-4.09, 6.6, 9.78], [-3.4, 3.3, 9.78], [-1.48, 3.3, 10.99], [-6.01, 6.61, 10.99], [-3.0, 6.6, 11.0], [-4.48, 3.3, 11.0], [-1.93, 5.38, 11.0], [-5.55, 4.52, 11.0], [-1.93, 1.22, 11.0], [-5.55, 2.08, 11.0], [-3.42, 3.3, 12.21], [-4.07, 0.0, 12.21], [-1.07, 3.3, 13.08], [-0.42, 0.0, 13.08], [-4.49, 0.0, 14.3], [-2.99, 3.3, 14.3], [-5.99, 3.3, 14.3], [-1.5, 0.0, 14.3], [-4.92, 2.08, 14.3], [-2.57, 1.22, 14.3], [-4.92, 4.52, 14.3], [-2.57, 5.39, 14.3], [-0.42, 0.0, 15.52], [-1.07, 3.3, 15.52], [-4.07, 0.0, 16.38], [-3.42, 3.3, 16.38], [-1.5, 3.3, 17.6], [-5.99, 0.0, 17.6], [-2.99, 0.0, 17.6], [-4.49, 3.3, 17.6], [-1.92, 5.39, 17.6], [-5.57, 4.52, 17.6], [-1.92, 1.22, 17.6], [-5.57, 2.08, 17.6], [-3.42, 3.3, 18.82], [-4.07, 0.0, 18.82], [-1.07, 3.3, 19.69], [-0.42, 0.0, 19.69], [-4.48, 6.6, 20.9], [-3.01, 3.3, 20.91], [-6.0, 3.3, 20.9], [-1.49, 6.6, 20.9], [-4.93, 2.08, 20.91], [-2.56, 1.22, 20.91], [-4.93, 4.52, 20.9], [-2.56, 5.38, 20.9], [-0.4, 6.6, 22.12], [-1.09, 3.29, 22.12], [-4.01, 6.58, 22.96], [-3.48, 3.31, 22.97], [-1.55, 3.28, 24.17], [-5.93, 6.6, 24.16], [-3.02, 6.58, 24.29], [-4.46, 3.29, 24.3], [-1.88, 5.4, 24.33], [-5.6, 4.48, 24.33], [-1.89, 1.17, 24.27], [-5.6, 2.1, 24.3], [-3.26, 3.27, 25.37], [-4.22, 6.58, 25.36], [-13.22, 3.3, 6.52], [-12.24, 6.6, 6.52], [-16.54, 6.6, 7.74], [-14.9, 3.3, 7.74], [-0.03, 3.3, 7.58], [-13.44, 6.6, 7.58], [-16.86, 2.11, 7.57], [-14.58, 1.19, 7.57], [-16.86, 4.49, 7.57], [-14.58, 5.41, 7.56], [-12.47, 6.6, 8.93], [-12.99, 3.3, 8.93], [-16.07, 6.6, 9.78], [-15.38, 3.3, 9.78], [-13.46, 3.3, 10.99], [-0.02, 6.61, 10.99], [-14.98, 6.6, 11.0], [-16.46, 3.3, 11.0], [-13.91, 5.38, 11.0], [-17.53, 4.52, 11.0], [-13.91, 1.22, 11.0], [-17.53, 2.08, 11.0], [-15.4, 3.3, 12.21], [-16.05, 0.0, 12.21], [-13.05, 3.3, 13.08], [-12.4, 0.0, 13.08], [-16.47, 0.0, 14.3], [-14.97, 3.3, 14.3], [0.0, 3.3, 14.3], [-13.48, 0.0, 14.3], [-16.9, 2.08, 14.3], [-14.55, 1.22, 14.3], [-16.9, 4.52, 14.3], [-14.55, 5.39, 14.3], [-12.4, 0.0, 15.52], [-13.05, 3.3, 15.52], [-16.05, 0.0, 16.38], [-15.4, 3.3, 16.38], [-13.48, 3.3, 17.6], [0.0, 0.0, 17.6], [-14.97, 0.0, 17.6], [-16.47, 3.3, 17.6], [-13.9, 5.39, 17.6], [-17.54, 4.52, 17.6], [-13.9, 1.22, 17.6], [-17.54, 2.08, 17.6], [-15.4, 3.3, 18.82], [-16.05, 0.0, 18.82], [-13.05, 3.3, 19.69], [-12.4, 0.0, 19.69], [-16.45, 6.6, 20.9], [-14.99, 3.3, 20.91], [-0.01, 3.3, 20.91], [-13.47, -0.0, 20.91], [-16.91, 2.08, 20.9], [-14.54, 1.22, 20.9], [-16.91, 4.52, 20.91], [-14.54, 5.38, 20.9], [-12.38, 0.0, 22.13], [-13.08, 3.31, 22.12], [-15.99, 0.01, 22.96], [-15.46, 3.28, 22.97], [-13.53, 3.31, 24.16], [-17.91, 6.59, 24.16], [-15.0, 6.6, 24.3], [-16.44, 3.3, 24.3], [-13.86, 5.42, 24.29], [-17.59, 4.47, 24.29], [-13.88, 1.19, 24.34], [-17.57, 2.1, 24.35], [-15.23, 3.33, 25.37], [-16.21, 6.55, 25.36], [-15.78, 4.39, 38.53], [-13.99, 1.06, 37.95], [-13.99, 5.1, 36.63], [-15.78, 2.67, 36.46], [-15.79, 6.71, 35.18], [-13.98, 3.37, 34.56], [-13.99, 0.52, 31.88], [-15.79, 3.89, 31.27], [-15.8, 6.47, 29.99], [-13.99, 2.26, 29.81], [-13.99, 4.85, 28.46], [-15.78, 1.59, 27.92], [-1.41, 4.39, 38.53], [-17.58, 1.06, 37.95], [-17.58, 5.1, 36.63], [-1.41, 2.67, 36.46], [-1.42, 6.71, 35.18], [-17.58, 3.37, 34.56], [-17.58, 0.53, 31.89], [-1.41, 3.9, 31.24], [-1.39, 6.48, 29.97], [-17.57, 2.26, 29.81], [-17.58, 4.85, 28.45], [-1.4, 1.6, 27.88], [-5.0, 4.39, 38.53], [-3.21, 1.06, 37.95], [-3.2, 5.1, 36.63], [-5.0, 2.67, 36.46], [-5.01, 6.71, 35.18], [-3.2, 3.37, 34.56], [-3.21, 0.54, 31.86], [-5.0, 3.9, 31.25], [-5.02, 6.48, 29.97], [-3.21, 2.26, 29.79], [-3.21, 4.86, 28.48], [-5.04, 1.63, 27.91], [-8.6, 4.39, 38.53], [-6.8, 1.06, 37.95], [-6.8, 5.1, 36.63], [-8.6, 2.67, 36.46], [-8.6, 6.71, 35.18], [-6.8, 3.37, 34.56], [-6.8, 0.52, 31.9], [-8.61, 3.88, 31.27], [-8.59, 6.46, 29.99], [-6.82, 2.26, 29.83], [-6.81, 4.84, 28.45], [-8.58, 1.55, 27.91], [-12.19, 4.39, 38.53], [-10.39, 1.06, 37.95], [-10.39, 5.1, 36.63], [-12.19, 2.67, 36.46], [-12.2, 6.71, 35.18], [-10.39, 3.37, 34.56], [-10.4, 0.53, 31.88], [-12.18, 3.89, 31.24], [-12.2, 6.47, 29.97], [-10.38, 2.24, 29.79], [-10.39, 4.83, 28.48], [-12.2, 1.59, 27.88]], "largest_force_eV_per_A": 0.03}, "notes_on_the_results": {"warnings": ["MoTe₂ has few states at its Fermi level, which its faces, strain or doping can therefore move, and it's calculated without spin–orbit coupling."]}, "run_times": ["structure search with the learned potential PET-MAD and D3 (276 atoms): 829 s on 16 vCPUs (AMD EPYC).", "r²SCAN+rVV10 potentials and edges of a bulk crystal in our DFT code (12 atoms): 5 s on 16 vCPUs (AMD EPYC).", "HSE06 band edges of a bulk crystal in our DFT code (12 atoms): 9 s on 16 vCPUs (AMD EPYC).", "r²SCAN+rVV10 relaxation of a slab in our DFT code, 6 runs (60 to 276 atoms): 448 to 3,987 s each on 16 vCPUs (AMD EPYC, Intel Xeon).", "r²SCAN+rVV10 single point of a slab in our DFT code, 2 runs (276 atoms): 421 to 834 s each on 60 vCPUs (Intel Xeon).", "r²SCAN+rVV10 single point of a slab in our DFT code, 3 runs (60 to 216 atoms): 85 to 238 s each on 16 vCPUs (AMD EPYC, Intel Xeon)."]}